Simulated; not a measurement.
{"formula": "Cs2TcH9", "space_group": "P-62m", "property": "effective masses", "method": {"name": "r²SCAN without spin–orbit coupling or phonons, as the bare bands' conductivity masses, averaged over each edge's carriers at 300 K", "program": "The DFT code and BoltzTraP2 26.3.1", "known_error": "We have no test on bands as narrow as its holes', whose masses depend strongly on the functional, and whose real carriers often hop as small polarons, while in our tests the electrons' masses of 12 semiconductors were 8% off HSE06's."}, "notes": ["A carrier's mass is the harmonic mean over directions.", "The distance to the next band is the least at one k-point, among the states within 0.1 eV of the edge.", "Coordinates of k are in the reciprocal axes of the conventional cell.", "The remaining notes are on the crystal's structure and ground state.", "The gap in r²SCAN is typically 20 to 30% too narrow, by our tests."], "caution": "Some of these results are doubtful; see the notes after them.", "values": {"electron_mass_mₑ": 2.2, "electron_masses_by_direction_mₑ": {"in the ab plane": 9.0, "along c": 0.88}, "electron_density_of_states_mass_mₑ": 3.3, "effective_density_of_conduction_states_at_300_K_per_cm3": 1.5e+20, "conduction_bottom_at": "Γ", "distance_to_the_next_conduction_band_eV": 0.0, "hole_mass_mₑ": 18, "hole_masses_by_direction_mₑ": {"in the ab plane": 25, "along c": 11}, "hole_density_of_states_mass_mₑ": 20, "effective_density_of_valence_states_at_300_K_per_cm3": 2.3e+21, "valence_top_at": "near k = (0.32, 0.32, 0.5)", "distance_to_the_next_valence_band_eV": 0.0}, "structure": {"cell": {"a": 10.442, "c": 6.062}, "sites": [["Cs", "3f", 0.4101, 0, 0], ["Cs", "3g", 0.739, 0, 0.5], ["Tc", "1a", 0, 0, 0], ["Tc", "2d", "1/3", "2/3", 0.5], ["H", "3f", 0.8415, 0, 0], ["H", "6i", 0.1147, 0, 0.1938], ["H", "6k", 0.1599, 0.529, 0.5], ["H", "12l", 0.236, 0.6924, 0.3011]], "relaxed_in": "r²SCAN", "starting_structure": "a guess, made by putting other elements into another crystal's structure, and relaxing or resizing it with learned potentials"}, "ground_state": {"method": "r²SCAN", "program": "dft", "energy_above_hull_meV_per_atom": 0, "magnetic_order": "none"}, "notes_on_the_results": {"notes": ["The valence band comes within 0.02 eV of its top at A too.", "HSE06 puts the valence top at M, so the holes' masses may differ from these.", "The remaining notes are on the crystal's structure and ground state.", "The crystal's relaxation began in space group Pm with 36 atoms in the primitive cell, and ended within 0.03 Å of the higher symmetry of space group P-62m."]}, "run_times": {"this_property": ["r²SCAN single point with band energies, 6 runs (36 atoms, 24 k-points): from 6 s (bands at 1 k-point) to 1.7 min (bands at 320 k-points) on 16 vCPUs, summing to 6.1 min.", "BoltzTraP2, band interpolation and Boltzmann transport (36 atoms, 13 bands, 475 irreducible k-points): 8 s on 4 vCPUs (AMD EPYC).", "Together these used 98 vCPU-minutes."]}}